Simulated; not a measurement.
{"property": "cleavage", "host": "CdTe", "host_structure": "zinc-blende", "plane": "(1 1 0)", "series": ["The cleavage of zinc-blende CdTe", "The cleavage of zinc-blende crystals on (1 1 0)"], "definition": "The work of separation is the energy to part the crystal at a cut, per unit area, and so is the sum of the two new faces' energies. The rigid one moves the two sides apart with no atom relaxed, and the traction is its slope with the opening. The cut is the one with the lowest relaxed work that was found in the plane's own cell, and the lowest work also counts any wider cell that was searched. Griffith's toughness is the stress intensity at which a sharp mode-I crack on this plane releases the lowest work, by anisotropic elasticity in plane strain. It is given as a range over the directions of the crack's front. It leaves out lattice trapping and plastic flow, so a ductile metal's real toughness is far higher. The z axis is the plane's normal, so a slab's upper face is (1 1 0).", "method": "r²SCAN in VASP 6.6.1 (a patched build), on 16 atoms that are 18.5 Å thick, in a cell of 4.63 × 6.55 Å, with about 12.5 Å of vacuum once they're apart. The learned potential PET-MAD ranked 2 cuts of the plane's own cell, and searched the lowest for other forms, in 34 relaxations from shakes and bursts of heat. It searched 3 doubled cells and the 2×2 one likewise, for reconstructions and stepped cuts, in 1351 more. r²SCAN then relaxed the starts that are listed, and every value and structure here is DFT's. No atom was added or removed, and a reconstruction of a longer period would be missed. Proposed forms in which a layer peels off were left out, since in a metastable crystal they begin another phase. So were clean faces on which the search's heat or hard shakes had put an atom on another element's site, or sunk one metal below another, which takes diffusion. The slab's middle, with 4 of its atoms, was held as in the crystal. The rest was relaxed on 16 k-points, and the energy is on 48 k-points, with Gaussian smearing of 0.1 eV and, where its faces differ, a dipole correction. A relaxation had that only if the slab has a gap and its two vacuum levels differ by over 1 eV. The closed cell has the same points in the plane, and its cut was opened by lengthening its third vector, with fewer points along that as it opens. All values are from plane waves to 600 eV and the PAW datasets Cd_GW and Te (but Te_GW in HSE06). Stresses were corrected for the basis's Pulay stress. Moments, parallel on each face, were tried on the atoms that lose bonds, in the rigid cut and in any low slab with a gap under 0.6 eV. A magnetic state is given if it's over 4 meV lower, so where moments are just setting in, a traction can be too high by a few per cent of the peak. PBEsol and r²SCAN+rVV10 repeated the key energies, and the traction at r²SCAN's peak, as single points on its structures, strained to their own lattices, but for r²SCAN+rVV10, which is on r²SCAN's. HSE06 repeated the relaxed work on the unstrained structures and 8 k-points, with r²SCAN's change to the finer mesh added. The other functionals had the starting moments of r²SCAN's magnetic states, and tried no others. Bader's charges are from critic2. Neighbours are listed out to 3.46 Å, or to 1.22 times the nearest one's distance if that is more, and gaps are those on the k-mesh. There is no spin–orbit coupling, zero-point motion or temperature.", "known_errors": "On the cases calculated so far, the main method missed its check against published measurements, most of them taken from abstracts or at second hand: Griffith's toughness was off by 31% (0.18 MPa√m) at the median of 37 measured planes of brittle crystals, and too low in 25, and the order was right in 92% of the pairs whose measurements differ by over 30%. The plane of lowest toughness was one that is seen to cleave most readily in 36 of 47 crystals. In a sample of planes, a finer k-mesh or a thicker slab moved the work by under 1%, but by 3% where a face reconstructs deeply. Single points in a second code, our DFT code, on the same structures gave most works within 2%, and all within about 4%. With dispersion a slab still attracts its images: twice the vacuum raised such functionals' works by up to 0.013 J/m², which is 3% of a layered crystal's. A harder search of the wider cells was then added wherever a wider form competes, except in metallic elements, but such a plane may have a still lower one. The traction is that of the cut of the lowest rigid work, and on the learned potential another cut's peak is over 10% lower in 4% of planes.", "rigid_work_of_separation_J_per_m2": {"r2SCAN": 1.027, "PBEsol": 1.033, "r2SCAN+rVV10": 1.227}, "relaxed_work_of_separation_J_per_m2": {"r2SCAN": 0.547, "PBEsol": 0.55, "r2SCAN+rVV10": 0.737, "HSE06": 0.483}, "agreement_on_the_lowest_work": "The methods span 0.254 J/m², or 44% of their mean size.", "peak_traction_GPa": {"r2SCAN": 6.71, "PBEsol": 7.05, "r2SCAN+rVV10": 7.29}, "agreement_on_the_traction": "The methods span 0.58 GPa, or 8% of their mean size.", "opening_at_the_peak_r2SCAN_ang": 0.6, "Griffith_toughness_r2SCAN_MPa_sqrt_m": [0.147, 0.161], "stiffness_along_the_normal_r2SCAN_GPa": 63, "cut": {"bonds_broken_in_the_cell": "2 Cd–Te of 2.84 Å", "outermost_atoms": "1 Cd + 1 Te on both faces", "gap_between_its_atomic_planes_ang": 2.32, "bonds_broken_per_nm2": 6.6, "rigid_work_per_broken_bond_r2SCAN_eV": 0.97}, "perfect_crystal_r2SCAN": {"space_group": "F-43m (216)", "conventional_cell_to_which_the_indices_refer": {"a_ang": 6.554}, "gap_eV": 1.16, "atoms": [{"element": "Cd", "neighbours_ang": "4 Te at 2.838", "bader_charge_e": 0.6}, {"element": "Te", "neighbours_ang": "4 Cd at 2.838", "bader_charge_e": -0.6}]}, "rigid_opening_r2SCAN": {"columns": ["opening_ang", "energy_J_per_m2", "traction_GPa", "gap_eV"], "rows": ["0 | 0.0 | 0.0 | 1.16", "0.15 | 0.028 | 3.46 | 1.13", "0.3 | 0.096 | 5.48 | 1.1", "0.45 | 0.187 | 6.45 | 1.07", "0.6 | 0.286 | 6.71 | 1.05", "0.8 | 0.418 | 6.37 | 1.02", "1.05 | 0.565 | 5.4 | 1.0", "1.4 | 0.726 | 3.83 | 0.99", "1.9 | 0.87 | 2.08 | 0.99", "2.6 | 0.97 | 0.77 | 1.02", "3.6 | 1.011 | 0.2 | 1.07", "apart | 1.027 | – | 1.12"]}, "starts_on_the_coarser_mesh_r2SCAN": [{"start": "the rigid cut", "work_J_per_m2": 0.55, "ended": "as the one given"}, {"start": "a shake of the best", "work_J_per_m2": 0.55}], "relaxed_slab_r2SCAN": {"slab_gap_eV": 1.52, "ionisation_energy_of_the_highest_filled_level_which_may_be_a_surface_state_eV": 5.53, "outermost_atoms_of_either_face": [{"element": "Te", "depth_ang": 0.0, "moved_outwards_ang": 0.21, "moved_sideways_ang": 0.15, "neighbours_ang": "2 Cd at 2.776, 1 Cd at 2.812", "bader_charge_e": -0.54}, {"element": "Cd", "depth_ang": 0.8, "moved_outwards_ang": -0.59, "moved_sideways_ang": 0.49, "neighbours_ang": "3 Te at 2.777", "bader_charge_e": 0.56}, {"element": "Cd", "depth_ang": 2.41, "moved_outwards_ang": 0.12, "moved_sideways_ang": 0.03, "neighbours_ang": "1 Te at 2.812, 2 Te at 2.854, 1 Te at 2.875", "bader_charge_e": 0.59}], "structure": {"cell_ang": [[4.634, 0.0, 0.0], [0.0, 6.554, 0.0], [0.0, 0.0, 28.7]], "atoms_ang": ["Cd 4.634 7.049 6.841", "Te 2.317 1.794 6.037", "Cd 6.951 9.802 8.443", "Te 4.634 4.906 8.611", "Cd 9.268 13.132 10.915", "Te 6.951 8.227 10.848", "Cd 11.585 16.384 13.201", "Te 9.268 11.469 13.201", "Cd 13.902 19.661 15.518", "Te 11.585 14.746 15.518", "Cd 16.219 22.963 17.805", "Te 13.902 18.057 17.871", "Cd 18.536 26.186 20.276", "Te 16.219 21.290 20.108", "Cd 20.853 29.987 21.878", "Te 18.536 24.732 22.683"]}}, "run_times": ["r²SCAN relaxation of the crystal, in VASP (2 atoms): 207 s on 16 vCPUs (AMD EPYC).", "a search of cuts and their faces on the learned potential PET-MAD (16 atoms): 76 s on 16 vCPUs (Intel Xeon).", "r²SCAN relaxation of a slab, in VASP (16 atoms): 1,060 s on 16 vCPUs (AMD EPYC).", "r²SCAN relaxation of a slab, from a shake, in VASP (16 atoms): 663 s on 16 vCPUs (AMD EPYC).", "r²SCAN single point of the closed cell, in VASP, 2 runs (16 atoms): 95 to 343 s each on 16 vCPUs (AMD EPYC, Intel Xeon).", "r²SCAN single point of a slab, in VASP, 3 runs (16 atoms): 387 to 1,232 s each on 16 vCPUs (AMD EPYC).", "r²SCAN single point of a partly opened cut, in VASP, 10 runs (16 atoms): 257 to 627 s each on 16 vCPUs (AMD EPYC, Intel Xeon).", "PBEsol relaxation of the crystal, in VASP (2 atoms): 34 s on 16 vCPUs (AMD EPYC).", "PBEsol single point of the closed cell, in VASP (16 atoms): 252 s on 16 vCPUs (Intel Xeon).", "PBEsol single point of a slab, in VASP, 2 runs (16 atoms): 191 to 251 s each on 16 vCPUs (AMD EPYC).", "PBEsol single point of a partly opened cut, in VASP (16 atoms): 396 s on 16 vCPUs (Intel Xeon).", "r²SCAN+rVV10 single point of the closed cell, in VASP (16 atoms): 691 s on 16 vCPUs (Intel Xeon).", "r²SCAN+rVV10 single point of a slab, in VASP, 2 runs (16 atoms): 463 to 920 s each on 16 vCPUs (AMD EPYC).", "r²SCAN+rVV10 single point of a partly opened cut, in VASP (16 atoms): 479 s on 16 vCPUs (AMD EPYC).", "HSE06 single point of the closed cell, in VASP (16 atoms): 673 s on 32 vCPUs (AMD EPYC).", "HSE06 single point of a slab, in VASP (16 atoms): 1,135 s on 32 vCPUs (AMD EPYC).", "a search of faces in a wider cell on the learned potential PET-MAD, 4 runs (32 to 64 atoms): 534 to 2,507 s each on 16 vCPUs (AMD EPYC, Intel Xeon).", "r²SCAN phonons and stiffness of the unstrained crystal, in VASP (32 atoms): 2,375 s on 32 vCPUs (AMD EPYC)."]}